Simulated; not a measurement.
{"formula": "Rb2LiBS3", "space_group": "C2", "property": "Bader charges", "method": {"name": "r²SCAN+rVV10, with Bader's analysis of the density", "program": "our DFT code", "known_error": "In our tests on over 100 crystals, our DFT code's and VASP's mean charges of an element differed by 0.01 e in the median, and by about 0.3 e at most, in perchlorates, where our DFT code's match a calculation with all the electrons."}, "notes": ["Sites are numbered by element in the order of the structure's list, and are given only where an element's atoms differ by 0.05 e or more.", "A Bader charge is not an oxidation state: in a salt it's usually smaller, and in an alloy it also counts how the atoms share the space.", "Our own script averages the atoms' charges, and gives any maximum of the density on a bond between two like atoms of a non-metal or metalloid to those atoms.", "The remaining notes are on the crystal's structure and ground state.", "The gap in r²SCAN+rVV10 is typically 20 to 30% too narrow, by our tests."], "structure": {"cell": {"a": 10.69, "b": 7.491, "c": 9.067, "beta": 105.86}, "sites": [["Rb", "2a", 0, 0, 0], ["Rb", "2b", 0, 0.2115, 0.5], ["Rb", "4c", 0.1615, 0.7143, 0.691], ["Li", "4c", 0.1291, 0.4501, 0.9804], ["B", "4c", 0.161, 0.6787, 0.2281], ["S", "4c", 0.071, 0.468, 0.2257], ["S", "4c", 0.15, 0.8643, 0.3512], ["S", "4c", 0.2381, 0.1941, 0.907]], "relaxed_in": "r²SCAN+rVV10", "starting_structure": "a guess, made by putting other elements into another crystal's structure, and relaxing or resizing it with learned potentials"}, "values": {"mean_charges_e": {"Rb": 0.82, "Li": 0.88, "B": 1.72, "S": -1.41}, "charges_of_unlike_sites_e": {"S1": -1.43, "S2": -1.36, "S3": -1.44}, "mean_basin_volumes_Å3": {"Rb": 28.7, "Li": 3.6, "B": 4.8, "S": 36.3}}, "ground_state": {"method": "r²SCAN+rVV10", "program": "our DFT code", "energy_above_hull_meV_per_atom": 0, "magnetic_order": "none"}, "run_times": {"this_property": ["Our DFT code, r²SCAN+rVV10 single point with Bader charges (14 atoms, 128 k-points): 27 s on 16 vCPUs (Intel Xeon)."]}}